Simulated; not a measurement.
{"material": "C2/m Nb₆C₅(11-1) on Fm-3m SrS(100)", "family": "metals on semiconductors and insulators", "design": {"substrate": "SrS", "film": "Nb6C5", "fit": 1}, "method": "One abrupt interface between two stoichiometric slabs in vacuum, at 0 K, with the film strained to the substrate. Indices are on the axes of each space group's standard setting. Each crystal was relaxed beforehand in r²SCAN+rVV10 in VASP. The learned potential PET-MAD ranked its faces and endings, and with D3 chose the arrangement, and but for magnetic metals and some other magnets set the film's thinning and inner displacements and each slab's far face, which DFT holds as they are. r²SCAN+rVV10 in our DFT code (PAW, 480 eV, dipole correction) relaxed up to 6 Å on each side of the interface, and the same atoms of each slab alone, for up to three pairs of endings. The values are those of the pair with the highest work of separation less the cost of its two cuts, which is the potential's less what the bare slabs gain in DFT. Band edges are those of the unstrained bulk crystals in HSE06, plus any spin–orbit shift from r²SCAN in VASP, lined up by the atoms' potentials in each slab's middle, and followed to the interface along any field there.", "check_against_measurements": {"summary": "The barriers were compared with published measurements on 249 pairs, whatever face was measured and with a pair's two barriers related by its measured gap, and were 0.45 eV off for electrons and 0.53 for holes (root mean square), with the largest misses on wide gaps. Their differences between two substrates under one metal beat predicting none, though for electrons only narrowly without the gaps of over 5 eV, but those between two metals on one substrate didn't: they were 0.44 eV off against 0.38, though 70% of those measured at 0.2 eV or more had the right sign. The works were compared with those of 62 pairs, mostly from liquid drops on ceramics or glass and then raised by 28% (the median by which the solid metals' calculated surface energies exceed their liquids' measured surface tensions), and were 0.76 J/m² too high on average, most of all on nitrides, SiC and diamond, and their differences were worse than predicting none (1.04 against 0.54 J/m²). The dipole is unchecked. Where two metals' barriers were calculated to differ by 0.65 eV or more, the measured difference was typically a third of that, so a ranking of metals is the calculation's, and may not hold in real contacts. The 25 electron barriers that were calculated at 0.6 eV or less, with 1.5 eV or more for holes, were 0.5 eV too low on average. About a fifth of the library was added after this comparison: most of its magnets, ordered alloys and semimetals, every crystal of over 24 atoms, and those with Pr, Nd or a noble gas. Eleven electron barriers with those metals, seven of them Cr's, were then 0.77 eV off, or 0.43 without Cr on BN, which was 2.2 eV too low. Three more were stopped unfinished.", "properties": {"electron barrier": {"bar": "missed, with an error in a change of substrate of 0.63 eV, against a bar of 0.40 and 1.31 for predicting no change", "least_change_taken_as_resolved": "0.65 eV"}, "hole barrier": {"bar": "missed, with an error in a change of substrate of 0.80 eV, against a bar of 0.40 and 1.71 for predicting no change", "least_change_taken_as_resolved": "0.8 eV"}}, "failed": {"a barrier's change between two metals on one substrate": "an error of 0.44 eV, against a bar of 0.40 and 0.38 for predicting no change", "work of separation": "an error in a change of 1.04 J/m², against a bar of 0.45 and 0.54 for predicting no change"}}, "known_limit": "Against measurements of liquid metals on crystals with a gap, this method's works of separation did worse than predicting no change. They are those of ideal, clean faces, and can be many times the measured ones, above all on diamond, SiC and nitrides. Our DFT code often warns that a k-mesh, which is shifted off Γ, lacks the crystal's symmetry. For 107 bulk crystals with that warning, the HSE06 gaps were within 0.1 eV of VASP's. Its effect on the slabs is untested.", "warnings": ["Nothing tests how far the two crystals would react in time, or whether this interface could be grown. Other faces, endings or oxygen contents can give very different values."], "caution": "Some of these results are doubtful; see the notes after them.", "substrate": {"formula": "SrS", "space_group": "Fm-3m", "lattice_lengths_A": [6.025, 6.025, 6.025], "face": "(100)", "cells_in_the_ending": 1, "outer_planes_before_relaxing": "SrS, SrS at 3.0 Å", "on_the_relaxed_bare_face": "each element's outermost atom lies at a depth of 0.0 Å for S and 0.0 Å for Sr", "hse06_gap_eV": 3.42, "r2scan_rvv10_gap_without_spin_orbit_coupling_eV": 2.86, "spin_orbit_coupling_included": true, "bare_ionisation_energy_eV": 5.1, "bare_electron_affinity_eV": 1.68}, "film": {"formula": "Nb6C5", "space_group": "C2/m", "lattice_lengths_A": [5.478, 9.474, 5.469], "face": "(11-1)", "cells_in_the_ending": 1, "outer_planes_before_relaxing": "Nb₂, C₂ at 0.7 Å, Nb₂ at 1.3 Å, C₂ at 2.0 Å", "on_the_relaxed_bare_face": "each element's outermost atom lies at a depth of 0.0 Å for Nb and 0.4 Å for C", "note": "The lattice lengths are the unstrained crystal's, and the bare levels the strained film's.", "bare_work_function_eV": 3.63}, "fit": "4 cells of Nb₆C₅(11-1) on 7 of SrS(100), with [3-12] along [01-3], in 127.0 Å² and 216 atoms; the film is strained by +0.7% and −4.5% in the plane and +1.4% along its normal", "values": {"electron_barrier_eV": 0.15, "hole_barrier_eV": 3.27, "work_of_separation_J_per_m2": 1.13, "shortest_distance_across_A": 2.64, "interface_dipole_eV": 1.81}, "standard_errors": {"electron_barrier_eV": 0.2, "hole_barrier_eV": 0.2, "interface_dipole_eV": 0.2}, "definitions": {"electron_barrier_eV": "The substrate's conduction edge less the Fermi level.", "hole_barrier_eV": "The Fermi level less the substrate's valence edge.", "work_of_separation_J_per_m2": "The energy to part the interface into two relaxed slabs, with the film still strained.", "shortest_distance_across_A": "The shortest distance between an atom of the substrate and one of the film.", "interface_dipole_eV": "How far joining raises the film's levels against the substrate's, from where a common vacuum level puts them.", "standard_errors": "Rough allowances for tied endings, a field in a slab, charge in r²SCAN's bands or a semimetal's gap on the k-mesh. They aren't statistical, and leave out the method's own error."}, "search": ["the learned potential PET-MAD, with D3's dispersion, relaxed 32 placings of 2 pairs of endings, and has a work of separation of 1.25 J/m² for this one", "SrS ends, before relaxing and in one cell of its face, in SrS, SrS at 3.0 Å", "Nb₆C₅ ends, before relaxing and in one cell of its face, in Nb₂, C₂ at 0.7 Å, Nb₂ at 1.3 Å, C₂ at 2.0 Å"], "other_endings": ["in the same DFT with Nb₆C₅ ending in C, Nb₂ at 0.7 Å, C₂ at 1.4 Å, Nb₂ at 2.0 Å, which ranks 0.28 J/m² behind: electron barrier 0.86 eV, hole barrier 2.55 eV, dipole +1.88 eV and work of separation 0.87 J/m², with a bare work function of 4.42 eV for Nb₆C₅ and Nb–S nearest across (its joined cell's furthest atom, of S, moved 1.86 Å; less sure, for a rearranged joined cell)"], "bonding": "shortest distance across 2.64 Å (Nb–S, the film's atom first); contacts within 1.17 times their covalent radii and 0.7 Å of both atoms' shortest: Nb–S 8.7 per nm² at 2.64–3.04 Å, C–Sr 2.4 per nm² at 2.91–2.97 Å, Nb–Sr 8.7 per nm² at 3.12–3.88 Å", "structure": {"cell_A": [[4.26, 8.521, 0.0], [-12.781, 4.26, 0.0], [0.0, 0.0, 43.2]], "symbols": "Sr S Sr S Sr S Sr S Sr S Sr S Sr S Sr S Sr S Sr S Sr S Sr S Sr S Sr S Sr S Sr S Sr S Sr S Sr S Sr S Sr S Sr S Sr S Sr S Sr S Sr S Sr S Sr S Sr S Sr S Sr S Sr S Sr S Sr S Sr S Sr S Sr S Sr S Sr S Sr S Sr S Sr S C Nb Nb C C Nb Nb C C Nb Nb C Nb Nb C C Nb Nb C C Nb Nb C Nb Nb C C Nb Nb C C Nb Nb C Nb Nb C C Nb Nb C C Nb Nb C Nb Nb C C Nb Nb C C Nb Nb C Nb Nb C C Nb Nb C C Nb Nb C Nb Nb C C Nb Nb C C Nb Nb C Nb Nb C C Nb Nb C C Nb Nb C Nb Nb C C Nb Nb C C Nb Nb C Nb Nb C C Nb Nb C C Nb Nb C Nb Nb C C Nb Nb C C Nb Nb C Nb Nb C C Nb Nb C C Nb Nb", "substrate_atoms": 84, "positions_from_the_learned_potential_A": [[-6.39, 6.39, 7.18], [-8.52, 8.52, 7.13], [-8.52, 4.26, 10.12], [-6.39, 6.39, 10.13], [-6.39, 6.39, 13.14], [-8.52, 4.26, 13.14], [-8.52, 4.26, 16.15], [-6.39, 6.39, 16.15], [-6.35, 6.35, 19.16], [-8.59, 4.27, 19.12], [-8.23, 4.02, 21.94], [-6.36, 6.19, 22.18], [-6.39, 10.65, 7.18], [-12.78, 4.26, 7.13], [-8.52, 8.52, 10.12], [-6.39, 10.65, 10.13], [-6.39, 10.65, 13.14], [-8.52, 8.52, 13.14], [-8.52, 8.52, 16.15], [-6.39, 10.65, 16.15], [-6.44, 10.66, 19.15], [-8.5, 8.46, 19.23], [-8.46, 8.31, 22.24], [-6.39, 10.79, 22.58], [-2.13, 6.39, 7.18], [-4.26, 8.52, 7.13], [-4.26, 4.26, 10.12], [-2.13, 6.39, 10.13], [-2.13, 6.39, 13.14], [-4.26, 4.26, 13.14], [-4.26, 4.26, 16.15], [-2.13, 6.39, 16.15], [-2.2, 6.44, 19.08], [-4.19, 4.27, 19.26], [-4.24, 4.1, 22.44], [-2.34, 6.69, 22.8], [-6.39, 2.13, 7.18], [-8.52, 4.26, 7.13], [-4.26, 8.52, 10.12], [-6.39, 2.13, 10.13], [-2.13, 10.65, 13.14], [-4.26, 8.52, 13.14], [-4.26, 8.52, 16.15], [-2.13, 10.65, 16.15], [-2.08, 10.63, 19.06], [-4.31, 8.54, 19.22], [-4.3, 8.76, 22.25], [-1.99, 10.47, 21.89], [-10.65, 6.39, 7.18], [0.0, 4.26, 7.13], [-12.78, 4.26, 10.12], [-10.65, 6.39, 10.13], [-10.65, 6.39, 13.14], [0.0, 0.0, 13.14], [0.0, 0.0, 16.15], [-10.65, 6.39, 16.15], [-10.69, 6.42, 19.07], [-12.75, 4.31, 19.33], [0.01, 0.09, 22.53], [-11.18, 6.89, 23.21], [2.13, 6.39, 7.18], [0.0, 8.52, 7.13], [0.0, 4.26, 10.12], [2.13, 6.39, 10.13], [2.13, 6.39, 13.14], [-0.0, 4.26, 13.14], [-0.0, 4.26, 16.15], [2.13, 6.39, 16.15], [2.2, 6.36, 19.16], [-0.04, 4.29, 19.21], [-0.22, 4.71, 22.12], [2.21, 6.22, 22.08], [-2.13, 2.13, 7.18], [-4.26, 4.26, 7.13], [0.0, 8.52, 10.12], [-2.13, 2.13, 10.13], [-2.13, 2.13, 13.14], [-0.0, 8.52, 13.14], [-0.0, 8.52, 16.15], [-2.13, 2.13, 16.15], [-2.11, 2.14, 19.16], [0.04, 8.47, 19.09], [0.18, 8.48, 21.97], [-2.03, 2.15, 22.45], [0.22, 1.17, 36.07], [1.07, 6.16, 35.36], [3.83, 7.87, 35.32], [-7.0, 11.68, 34.84], [-9.68, 10.08, 34.89], [-7.68, 9.62, 34.33], [-10.38, 8.14, 33.99], [3.37, 8.68, 33.46], [0.71, 7.08, 33.46], [2.67, 6.67, 32.76], [-11.68, 4.1, 32.71], [2.03, 4.62, 32.08], [-1.3, 0.89, 31.39], [0.31, 7.9, 31.36], [2.28, 7.48, 30.72], [-12.07, 4.81, 30.7], [1.65, 5.4, 30.14], [-8.52, 11.34, 29.91], [-6.5, 10.86, 29.36], [-9.14, 9.25, 29.34], [0.28, 1.39, 28.69], [1.88, 8.38, 28.66], [3.88, 7.85, 27.98], [-6.89, 11.6, 27.33], [-9.57, 10.05, 27.31], [-7.57, 9.64, 26.65], [-10.22, 8.04, 26.55], [3.51, 8.59, 26.05], [0.83, 7.06, 25.93], [2.84, 6.67, 25.22], [-11.59, 4.01, 25.14], [2.12, 4.73, 24.7], [-7.93, 10.51, 24.79], [-7.23, 8.62, 36.07], [-10.64, 5.1, 35.36], [-7.88, 6.81, 35.32], [-5.94, 6.35, 34.84], [-8.62, 4.75, 34.89], [-6.61, 4.29, 34.33], [-5.05, 11.33, 33.99], [-8.34, 7.62, 33.46], [-11.01, 6.02, 33.46], [-9.04, 5.6, 32.76], [-6.36, 7.29, 32.71], [-9.68, 3.55, 32.08], [-8.75, 8.34, 31.39], [-11.4, 6.84, 31.36], [-9.43, 6.41, 30.72], [-6.74, 8.01, 30.7], [-10.07, 4.34, 30.14], [-7.46, 6.01, 29.91], [-5.43, 5.53, 29.37], [-8.08, 3.94, 29.33], [-7.17, 8.84, 28.7], [-9.83, 7.32, 28.65], [-7.83, 6.8, 27.96], [-5.82, 6.26, 27.34], [-8.49, 4.75, 27.28], [-6.53, 4.33, 26.62], [-4.9, 11.23, 26.61], [-8.18, 7.55, 26.03], [-10.89, 6.02, 25.76], [-8.87, 5.53, 25.12], [-6.19, 7.23, 25.22], [-9.63, 3.54, 24.78], [-6.86, 5.29, 24.72], [-6.17, 3.3, 36.07], [-5.32, 8.29, 35.36], [-2.56, 10.0, 35.32], [-0.61, 9.55, 34.84], [-3.29, 7.95, 34.89], [-1.29, 7.49, 34.33], [-3.99, 6.01, 33.99], [-3.02, 10.81, 33.46], [-5.68, 9.22, 33.46], [-3.72, 8.8, 32.76], [-5.29, 1.97, 32.71], [-4.36, 6.75, 32.08], [-7.69, 3.02, 31.39], [-6.08, 10.03, 31.36], [-4.11, 9.61, 30.72], [-5.68, 2.68, 30.7], [-4.74, 7.53, 30.14], [-2.13, 9.21, 29.91], [-0.11, 8.73, 29.36], [-2.74, 7.13, 29.33], [-6.11, 3.52, 28.7], [-4.51, 10.51, 28.66], [-2.5, 10.0, 27.96], [-0.5, 9.43, 27.32], [-3.16, 7.96, 27.32], [-1.19, 7.51, 26.6], [-3.82, 5.93, 26.61], [-2.87, 10.74, 26.03], [-5.54, 9.17, 26.01], [-3.62, 8.83, 25.12], [-5.15, 1.86, 25.19], [-4.21, 6.8, 24.81], [-1.61, 8.41, 24.72], [-0.84, 6.49, 36.07], [-4.25, 2.97, 35.36], [-1.49, 4.68, 35.32], [0.45, 4.22, 34.84], [-2.23, 2.62, 34.89], [-0.22, 2.16, 34.33], [1.34, 9.2, 33.99], [-1.95, 5.49, 33.46], [-4.62, 3.89, 33.46], [-2.65, 3.47, 32.76], [0.03, 5.16, 32.71], [-3.29, 1.42, 32.08], [-2.36, 6.21, 31.39], [-5.01, 4.7, 31.36], [-3.04, 4.28, 30.72], [-0.35, 5.88, 30.7], [-3.68, 2.21, 30.14], [-1.07, 3.88, 29.91], [0.95, 3.4, 29.35], [-1.68, 1.8, 29.34], [-0.77, 6.71, 28.68], [-3.43, 5.2, 28.67], [-1.43, 4.66, 27.96], [0.58, 4.14, 27.29], [-2.1, 2.62, 27.31], [-0.12, 2.2, 26.59], [1.49, 9.1, 26.61], [-1.77, 5.4, 26.04], [-4.52, 3.84, 25.95], [-2.56, 3.52, 25.18], [0.14, 5.08, 25.1], [-3.16, 1.51, 24.79], [-0.57, 3.03, 24.71]], "relaxed_positions_A": [[-6.39, 6.39, 7.18], [-8.52, 8.52, 7.13], [-8.52, 4.26, 10.12], [-6.39, 6.39, 10.13], [-6.39, 6.39, 13.14], [-8.52, 4.26, 13.14], [-8.52, 4.26, 16.15], [-6.39, 6.39, 16.15], [-6.35, 6.36, 19.17], [-8.57, 4.27, 19.08], [-8.2, 3.98, 21.89], [-6.37, 6.17, 22.16], [-6.39, 10.65, 7.18], [-12.78, 4.26, 7.13], [-8.52, 8.52, 10.12], [-6.39, 10.65, 10.13], [-6.39, 10.65, 13.14], [-8.52, 8.52, 13.14], [-8.52, 8.52, 16.15], [-6.39, 10.65, 16.15], [-6.45, 10.66, 19.2], [-8.5, 8.45, 19.19], [-8.49, 8.25, 22.24], [-6.43, 10.86, 22.46], [-2.13, 6.39, 7.18], [-4.26, 8.52, 7.13], [-4.26, 4.26, 10.12], [-2.13, 6.39, 10.13], [-2.13, 6.39, 13.14], [-4.26, 4.26, 13.14], [-4.26, 4.26, 16.15], [-2.13, 6.39, 16.15], [-2.21, 6.45, 19.17], [-4.21, 4.26, 19.21], [-4.27, 4.07, 22.43], [-2.39, 6.68, 22.65], [-6.39, 2.13, 7.18], [-8.52, 4.26, 7.13], [-4.26, 8.52, 10.12], [-6.39, 2.13, 10.13], [-2.13, 10.65, 13.14], [-4.26, 8.52, 13.14], [-4.26, 8.52, 16.15], [-2.13, 10.65, 16.15], [-2.07, 10.6, 19.08], [-4.32, 8.55, 19.18], [-4.36, 8.8, 22.3], [-1.99, 10.4, 21.91], [-10.65, 6.39, 7.18], [0.0, 4.26, 7.13], [-12.78, 4.26, 10.12], [-10.65, 6.39, 10.13], [-10.65, 6.39, 13.14], [0.0, 0.0, 13.14], [0.0, 0.0, 16.15], [-10.65, 6.39, 16.15], [-10.69, 6.41, 19.1], [-12.76, 4.31, 19.26], [-0.01, 0.13, 22.53], [-11.15, 6.88, 23.22], [2.13, 6.39, 7.18], [0.0, 8.52, 7.13], [0.0, 4.26, 10.12], [2.13, 6.39, 10.13], [2.13, 6.39, 13.14], [0.0, 4.26, 13.14], [0.0, 4.26, 16.15], [2.13, 6.39, 16.15], [2.2, 6.36, 19.16], [-0.04, 4.29, 19.18], [-0.2, 4.75, 22.14], [2.26, 6.21, 22.05], [-2.13, 2.13, 7.18], [-4.26, 4.26, 7.13], [0.0, 8.52, 10.12], [-2.13, 2.13, 10.13], [-2.13, 2.13, 13.14], [0.0, 8.52, 13.14], [0.0, 8.52, 16.15], [-2.13, 2.13, 16.15], [-2.11, 2.15, 19.2], [0.05, 8.47, 19.07], [0.22, 8.44, 21.96], [-2.06, 2.17, 22.37], [0.25, 1.16, 36.07], [1.1, 6.15, 35.36], [3.86, 7.86, 35.33], [-6.97, 11.67, 34.84], [-9.65, 10.07, 34.89], [-7.65, 9.61, 34.33], [-10.35, 8.12, 33.99], [3.4, 8.67, 33.47], [0.74, 7.07, 33.46], [2.7, 6.66, 32.76], [-11.65, 4.09, 32.72], [2.06, 4.6, 32.08], [-1.27, 0.87, 31.39], [0.34, 7.89, 31.36], [2.31, 7.46, 30.72], [-12.04, 4.8, 30.7], [1.68, 5.39, 30.14], [-8.49, 11.33, 29.91], [-6.48, 10.86, 29.36], [-9.12, 9.24, 29.34], [0.29, 1.4, 28.71], [1.9, 8.39, 28.68], [3.9, 7.86, 27.98], [-6.89, 11.59, 27.32], [-9.56, 10.05, 27.29], [-7.58, 9.65, 26.64], [-10.21, 8.04, 26.56], [3.51, 8.59, 26.05], [0.82, 7.08, 25.86], [2.85, 6.66, 25.22], [-11.6, 4.0, 25.16], [2.12, 4.74, 24.7], [-7.93, 10.51, 24.76], [-7.2, 8.61, 36.07], [-10.61, 5.08, 35.36], [-7.85, 6.79, 35.33], [-5.91, 6.34, 34.84], [-8.59, 4.74, 34.89], [-6.58, 4.28, 34.33], [-5.02, 11.32, 33.99], [-8.31, 7.6, 33.47], [-10.98, 6.01, 33.46], [-9.01, 5.59, 32.76], [-6.33, 7.28, 32.72], [-9.65, 3.54, 32.08], [-8.72, 8.33, 31.39], [-11.37, 6.82, 31.36], [-9.4, 6.4, 30.72], [-6.71, 8.0, 30.7], [-10.04, 4.33, 30.14], [-7.43, 6.0, 29.91], [-5.41, 5.53, 29.37], [-8.06, 3.93, 29.32], [-7.15, 8.85, 28.71], [-9.81, 7.34, 28.66], [-7.82, 6.8, 27.97], [-5.83, 6.24, 27.33], [-8.49, 4.75, 27.27], [-6.53, 4.33, 26.62], [-4.89, 11.25, 26.61], [-8.19, 7.55, 26.04], [-10.9, 6.03, 25.76], [-8.87, 5.54, 25.12], [-6.21, 7.22, 25.22], [-9.66, 3.55, 24.77], [-6.89, 5.31, 24.7], [-6.14, 3.29, 36.07], [-5.29, 8.28, 35.36], [-2.53, 9.99, 35.33], [-0.58, 9.54, 34.84], [-3.26, 7.94, 34.89], [-1.26, 7.48, 34.33], [-3.96, 5.99, 33.99], [-2.99, 10.8, 33.47], [-5.65, 9.2, 33.46], [-3.69, 8.79, 32.76], [-5.26, 1.96, 32.72], [-4.33, 6.73, 32.08], [-7.66, 3.0, 31.39], [-6.05, 10.02, 31.36], [-4.08, 9.59, 30.72], [-5.65, 2.67, 30.7], [-4.71, 7.52, 30.14], [-2.1, 9.2, 29.91], [-0.09, 8.73, 29.36], [-2.72, 7.12, 29.34], [-6.1, 3.52, 28.71], [-4.49, 10.52, 28.67], [-2.49, 10.0, 27.97], [-0.5, 9.44, 27.32], [-3.15, 7.94, 27.29], [-1.19, 7.53, 26.61], [-3.82, 5.92, 26.61], [-2.87, 10.75, 26.02], [-5.54, 9.18, 25.97], [-3.6, 8.81, 25.14], [-5.16, 1.85, 25.17], [-4.23, 6.8, 24.79], [-1.61, 8.42, 24.68], [-0.81, 6.48, 36.07], [-4.22, 2.95, 35.36], [-1.46, 4.66, 35.33], [0.48, 4.21, 34.84], [-2.2, 2.61, 34.89], [-0.19, 2.15, 34.33], [1.37, 9.19, 33.99], [-1.92, 5.47, 33.47], [-4.59, 3.88, 33.46], [-2.62, 3.46, 32.76], [0.06, 5.15, 32.72], [-3.26, 1.41, 32.08], [-2.33, 6.2, 31.39], [-4.98, 4.69, 31.36], [-3.01, 4.27, 30.72], [-0.32, 5.87, 30.7], [-3.65, 2.2, 30.14], [-1.04, 3.87, 29.91], [0.98, 3.4, 29.34], [-1.66, 1.79, 29.34], [-0.77, 6.71, 28.7], [-3.42, 5.19, 28.68], [-1.41, 4.67, 27.97], [0.58, 4.12, 27.29], [-2.09, 2.6, 27.3], [-0.11, 2.2, 26.62], [1.5, 9.1, 26.62], [-1.79, 5.4, 26.05], [-4.52, 3.87, 25.94], [-2.55, 3.5, 25.21], [0.11, 5.06, 25.08], [-3.17, 1.53, 24.79], [-0.57, 3.02, 24.71]], "largest_force_eV_per_A": 0.038}, "notes_on_the_results": {"warnings": ["The Fermi level has reached r²SCAN's own conduction band, whose carriers hold it back, so the barriers are less sure. The edges are read just behind the relaxed atoms.", "The joined cell has rearranged, moving an atom of S in SrS by 1.3 Å, and another search could end elsewhere."]}, "run_times": ["structure search with the learned potential PET-MAD and D3 (216 atoms): 334 s on 16 vCPUs (AMD EPYC).", "r²SCAN+rVV10 potentials and edges of a bulk crystal in our DFT code (2 atoms): 4 s on 16 vCPUs (AMD EPYC).", "HSE06 band edges of a bulk crystal in our DFT code (2 atoms): 4 s on 16 vCPUs (AMD EPYC).", "r²SCAN+rVV10 relaxation of a slab in our DFT code, 5 runs (84 to 216 atoms): 48 to 1,073 s each on 16 vCPUs (AMD EPYC, Intel Xeon).", "r²SCAN+rVV10 single point of a slab in our DFT code, 2 runs (216 atoms): 541 to 552 s each on 60 vCPUs (Intel Xeon).", "r²SCAN+rVV10 single point of a slab in our DFT code, 3 runs (84 to 132 atoms): 79 to 135 s each on 16 vCPUs (AMD EPYC)."]}